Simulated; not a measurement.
{"series": "The cleavage of hcp crystals on (0 0 0 1), with Ir on their sites, 1 in 4 cells", "what_changes": "the crystal", "about": "These values are gathered from the members' own records, and the series may have further members that aren't given here. A pair of members is compared in the methods that have both. The methods disagree on it if two put it in opposite orders, each by more than any stated margin, and it's otherwise too close to tell if one is within that margin. Signs are counted likewise. A percentage is null where the mean size is within the margin. Agreement between methods doesn't show that they're right.", "quantities": [{"quantity": "the change in the relaxed work of separation, in eV for each guest", "methods_and_checks": [{"for": ["Co"], "about": "The work of separation is the energy to part the crystal at a cut, per unit area, and so is the sum of the two new faces' energies. The rigid one moves the two sides apart with no atom relaxed, and the traction is its slope with the opening. The relaxed work's change for each guest is the guest's energy on the new face less that in the crystal, which is the segregation energy in Rice and Wang's theory of embrittlement. A negative one weakens the crystal. The number of guests is fixed, as in a fast fracture, and every cell is neutral. PBEsol relaxed a member in VASP 6.6.1 (a patched build), and any other functional is a single point on its structures, strained to its own lattice but for HSE06 and r²SCAN+rVV10. On the cases calculated so far, the main method missed its check against published measurements, most of them taken from abstracts or at second hand: against solutes' measured enthalpies of segregation to elements' surfaces, the sign was right in 63 of 69. The size was off by 85% (0.33 eV) at the median of 30, and typically 1.7 times the measured one, and the order was right in 87% of the pairs whose measurements differ by over 30%."}, {"for": ["Ru"], "about": "The work of separation is the energy to part the crystal at a cut, per unit area, and so is the sum of the two new faces' energies. The rigid one moves the two sides apart with no atom relaxed, and the traction is its slope with the opening. The relaxed work's change for each guest is the guest's energy on the new face less that in the crystal, which is the segregation energy in Rice and Wang's theory of embrittlement. A negative one weakens the crystal. The number of guests is fixed, as in a fast fracture, and every cell is neutral. r²SCAN relaxed a member in VASP 6.6.1 (a patched build), and any other functional is a single point on its structures, strained to its own lattice but for HSE06 and r²SCAN+rVV10. On the cases calculated so far, the main method missed its check against published measurements, most of them taken from abstracts or at second hand: against solutes' measured enthalpies of segregation to elements' surfaces, the sign was right in 63 of 69. The size was off by 85% (0.33 eV) at the median of 30, and typically 1.7 times the measured one, and the order was right in 87% of the pairs whose measurements differ by over 30%."}], "members": [{"member": "Co", "PBEsol": -0.24, "r2SCAN": -0.2, "RPBE": -0.18, "r2SCAN+rVV10": -0.16}, {"member": "Ru", "r2SCAN": -0.2, "PBEsol": -0.21, "RPBE": -0.19, "r2SCAN+rVV10": -0.16}], "agreement": {"margin": 0.03, "all methods": {"on_each_member's_sign": {"agree": 2, "disagree": 0}, "on_each_pair's_order": {"agree": 0, "disagree": 0, "too_close_to_tell": 1}}, "r2SCAN against PBEsol": {"on_each_member's_sign": {"agree": 2, "disagree": 0}, "on_each_pair's_order": {"agree": 0, "disagree": 0, "too_close_to_tell": 1}, "mean_difference": 0.025, "mean_absolute_difference_as_percent_of_the_mean_size": 11.1, "mean_absolute_difference_in_changes_between_members_as_percent_of_their_mean_size": null}, "RPBE against PBEsol": {"on_each_member's_sign": {"agree": 2, "disagree": 0}, "on_each_pair's_order": {"agree": 0, "disagree": 0, "too_close_to_tell": 1}, "mean_difference": 0.04, "mean_absolute_difference_as_percent_of_the_mean_size": 17.8, "mean_absolute_difference_in_changes_between_members_as_percent_of_their_mean_size": null}, "r2SCAN+rVV10 against PBEsol": {"on_each_member's_sign": {"agree": 2, "disagree": 0}, "on_each_pair's_order": {"agree": 0, "disagree": 0, "too_close_to_tell": 1}, "mean_difference": 0.065, "mean_absolute_difference_as_percent_of_the_mean_size": 28.9, "mean_absolute_difference_in_changes_between_members_as_percent_of_their_mean_size": null}}}, {"quantity": "the change in the peak of the rigid traction, in per cent", "methods_and_checks": [{"for": ["Co"], "about": "The work of separation is the energy to part the crystal at a cut, per unit area, and so is the sum of the two new faces' energies. The rigid one moves the two sides apart with no atom relaxed, and the traction is its slope with the opening. The relaxed work's change for each guest is the guest's energy on the new face less that in the crystal, which is the segregation energy in Rice and Wang's theory of embrittlement. A negative one weakens the crystal. The number of guests is fixed, as in a fast fracture, and every cell is neutral. PBEsol relaxed a member in VASP 6.6.1 (a patched build), and any other functional is a single point on its structures, strained to its own lattice but for HSE06 and r²SCAN+rVV10. On the cases calculated so far, the main method missed its check against published measurements, most of them taken from abstracts or at second hand: against solutes' measured enthalpies of segregation to elements' surfaces, the sign was right in 63 of 69. The size was off by 85% (0.33 eV) at the median of 30, and typically 1.7 times the measured one, and the order was right in 87% of the pairs whose measurements differ by over 30%."}, {"for": ["Ru"], "about": "The work of separation is the energy to part the crystal at a cut, per unit area, and so is the sum of the two new faces' energies. The rigid one moves the two sides apart with no atom relaxed, and the traction is its slope with the opening. The relaxed work's change for each guest is the guest's energy on the new face less that in the crystal, which is the segregation energy in Rice and Wang's theory of embrittlement. A negative one weakens the crystal. The number of guests is fixed, as in a fast fracture, and every cell is neutral. r²SCAN relaxed a member in VASP 6.6.1 (a patched build), and any other functional is a single point on its structures, strained to its own lattice but for HSE06 and r²SCAN+rVV10. On the cases calculated so far, the main method missed its check against published measurements, most of them taken from abstracts or at second hand: against solutes' measured enthalpies of segregation to elements' surfaces, the sign was right in 63 of 69. The size was off by 85% (0.33 eV) at the median of 30, and typically 1.7 times the measured one, and the order was right in 87% of the pairs whose measurements differ by over 30%."}], "members": [{"member": "Co", "PBEsol": -0.9, "r2SCAN": -3.7, "RPBE": -0.3, "r2SCAN+rVV10": -3.2}, {"member": "Ru", "r2SCAN": -1.0, "PBEsol": -0.8, "RPBE": -0.8, "r2SCAN+rVV10": -0.8}], "agreement": {"margin": 1.0, "all methods": {"on_each_member's_sign": {"agree": 0, "disagree": 0, "too_close_to_tell": 2}, "on_each_pair's_order": {"agree": 0, "disagree": 0, "too_close_to_tell": 1}}, "r2SCAN against PBEsol": {"on_each_member's_sign": {"agree": 0, "disagree": 0, "too_close_to_tell": 2}, "on_each_pair's_order": {"agree": 0, "disagree": 0, "too_close_to_tell": 1}, "mean_difference": -1.5, "mean_absolute_difference_as_percent_of_the_mean_size": null, "mean_absolute_difference_in_changes_between_members_as_percent_of_their_mean_size": null}, "RPBE against PBEsol": {"on_each_member's_sign": {"agree": 0, "disagree": 0, "too_close_to_tell": 2}, "on_each_pair's_order": {"agree": 0, "disagree": 0, "too_close_to_tell": 1}, "mean_difference": 0.3, "mean_absolute_difference_as_percent_of_the_mean_size": null, "mean_absolute_difference_in_changes_between_members_as_percent_of_their_mean_size": null}, "r2SCAN+rVV10 against PBEsol": {"on_each_member's_sign": {"agree": 0, "disagree": 0, "too_close_to_tell": 2}, "on_each_pair's_order": {"agree": 0, "disagree": 0, "too_close_to_tell": 1}, "mean_difference": -1.15, "mean_absolute_difference_as_percent_of_the_mean_size": null, "mean_absolute_difference_in_changes_between_members_as_percent_of_their_mean_size": null}}}]}